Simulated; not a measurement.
{"series": "Zn clusters on graphene", "what_changes": "the number of atoms", "about": "These values are gathered from the members' own records, and the series may have further members that aren't given here. A pair of members is compared in the methods that have both. The methods disagree on it if two put it in opposite orders, each by more than any stated margin, and it's otherwise too close to tell if one is within that margin. Signs are counted likewise. A percentage is null where the mean size is within the margin. Agreement between methods doesn't show that they're right.", "quantities": [{"quantity": "binding of the last atom, against a lone adatom, in eV", "methods_and_checks": ["Slab DFT in our DFT code, on the lowest flat and heaped clusters that a search with learned potentials and DFT found. Each semilocal method relaxed those, and any hybrid's or VASP's values are single points. A positive binding is a gain. One that breaks or much stretches a bond of the slab counts as reacted, and is used only where no other was found, or where most clusters react. A cluster is heaped if an atom sits on top of others, or stands over 1.2 Å above one and clearly further from the slab, so an upright one counts. Any other is called flat, and can be tilted, puckered or even three-dimensional. Either may be a saddle. This method missed our own marks against measurements. In r²SCAN+rVV10, dimers' binding on metals had a median error of 47% (0.09 eV; always guessing the measured median gives 34%), too strong in 6 of 14, with the right sign in 10 of 11 changes over 0.1 eV. Lone atoms' binding, nearly all on metals, had a median error of 26% (0.53 eV; always guessing the measured median gives 15%), too strong in 21 of 26, with the right sign in 48 of 62 changes over 0.1 eV. Whether the flat cluster of six is the lower gave the observed wetting in 50 of 59 pairs, and wrongly said 'wets' in 9 and 'does not wet' in 0, while guessing that metals alone are wetted gets 50. No nitride, silica or passivated face was among these. The search can miss a form's lowest cluster, and the slab, its mesh or a sheet's cell can be too small. A search of twice the effort from another seed, on 25 random pairs whose surface mostly stays intact, ended over 0.1 eV lower for 8 of 129 structures and as much higher for 1 (by at most 1.2 eV, or 11% of that one's binding against free atoms). It found 6 forms that the first hadn't, and missed 3. With a denser mesh (and a metal one layer thicker) or a wider sheet, the binding per atom of 12 clusters of four against free atoms moved by at most 0.09 eV (2%). Heaped less flat moved by at most 0.11 eV (10% of its mean size), but for one case whose new search missed the lowest heap, by 2.0 eV."], "members": [{"member": "2 atoms", "r²SCAN+rVV10": 0.1, "PBEsol": 0.13, "rev-vdW-DF2": 0.03}, {"member": "3 atoms", "r²SCAN+rVV10": 0.41, "PBEsol": 0.44, "rev-vdW-DF2": 0.16}, {"member": "4 atoms", "r²SCAN+rVV10": 0.78, "PBEsol": 0.91, "rev-vdW-DF2": 0.37}, {"member": "5 atoms", "note": "Its own record lists doubts.", "r²SCAN+rVV10": 0.32, "PBEsol": 0.32, "rev-vdW-DF2": 0.14}, {"member": "6 atoms", "note": "Its own record lists doubts.", "r²SCAN+rVV10": 0.42, "PBEsol": 0.43, "rev-vdW-DF2": 0.15}], "agreement": {"margin": 0.05, "all methods": {"on_each_member's_sign": {"agree": 4, "disagree": 0, "too_close_to_tell": 1}, "on_each_pair's_order": {"agree": 7, "disagree": 0, "too_close_to_tell": 3}}, "PBEsol against r²SCAN+rVV10": {"on_each_member's_sign": {"agree": 5, "disagree": 0}, "on_each_pair's_order": {"agree": 9, "disagree": 0, "too_close_to_tell": 1}, "mean_difference": 0.04, "mean_absolute_difference_as_percent_of_the_mean_size": 9.9, "mean_absolute_difference_in_changes_between_members_as_percent_of_their_mean_size": 19.2}, "rev-vdW-DF2 against r²SCAN+rVV10": {"on_each_member's_sign": {"agree": 4, "disagree": 0, "too_close_to_tell": 1}, "on_each_pair's_order": {"agree": 7, "disagree": 0, "too_close_to_tell": 3}, "mean_difference": -0.236, "mean_absolute_difference_as_percent_of_the_mean_size": 58.1, "mean_absolute_difference_in_changes_between_members_as_percent_of_their_mean_size": 52.7}}}, {"quantity": "energy per atom over the bulk metal, in eV", "methods_and_checks": ["Slab DFT in our DFT code, on the lowest flat and heaped clusters that a search with learned potentials and DFT found. Each semilocal method relaxed those, and any hybrid's or VASP's values are single points. A positive binding is a gain. One that breaks or much stretches a bond of the slab counts as reacted, and is used only where no other was found, or where most clusters react. A cluster is heaped if an atom sits on top of others, or stands over 1.2 Å above one and clearly further from the slab, so an upright one counts. Any other is called flat, and can be tilted, puckered or even three-dimensional. Either may be a saddle. This method missed our own marks against measurements. In r²SCAN+rVV10, dimers' binding on metals had a median error of 47% (0.09 eV; always guessing the measured median gives 34%), too strong in 6 of 14, with the right sign in 10 of 11 changes over 0.1 eV. Lone atoms' binding, nearly all on metals, had a median error of 26% (0.53 eV; always guessing the measured median gives 15%), too strong in 21 of 26, with the right sign in 48 of 62 changes over 0.1 eV. Whether the flat cluster of six is the lower gave the observed wetting in 50 of 59 pairs, and wrongly said 'wets' in 9 and 'does not wet' in 0, while guessing that metals alone are wetted gets 50. No nitride, silica or passivated face was among these. The search can miss a form's lowest cluster, and the slab, its mesh or a sheet's cell can be too small. A search of twice the effort from another seed, on 25 random pairs whose surface mostly stays intact, ended over 0.1 eV lower for 8 of 129 structures and as much higher for 1 (by at most 1.2 eV, or 11% of that one's binding against free atoms). It found 6 forms that the first hadn't, and missed 3. With a denser mesh (and a metal one layer thicker) or a wider sheet, the binding per atom of 12 clusters of four against free atoms moved by at most 0.09 eV (2%). Heaped less flat moved by at most 0.11 eV (10% of its mean size), but for one case whose new search missed the lowest heap, by 2.0 eV."], "members": [{"member": "2 atoms", "r²SCAN+rVV10": 1.49, "PBEsol": 1.47, "rev-vdW-DF2": 0.96}, {"member": "3 atoms", "r²SCAN+rVV10": 1.37, "PBEsol": 1.34, "rev-vdW-DF2": 0.91}, {"member": "4 atoms", "r²SCAN+rVV10": 1.22, "PBEsol": 1.16, "rev-vdW-DF2": 0.84}, {"member": "5 atoms", "note": "Its own record lists doubts.", "r²SCAN+rVV10": 1.22, "PBEsol": 1.17, "rev-vdW-DF2": 0.84}, {"member": "6 atoms", "note": "Its own record lists doubts.", "r²SCAN+rVV10": 1.2, "PBEsol": 1.16, "rev-vdW-DF2": 0.84}], "agreement": {"margin": 0.04, "all methods": {"on_each_member's_sign": {"agree": 5, "disagree": 0}, "on_each_pair's_order": {"agree": 7, "disagree": 0, "too_close_to_tell": 3}}, "PBEsol against r²SCAN+rVV10": {"on_each_member's_sign": {"agree": 5, "disagree": 0}, "on_each_pair's_order": {"agree": 7, "disagree": 0, "too_close_to_tell": 3}, "mean_difference": -0.04, "mean_absolute_difference_as_percent_of_the_mean_size": 3.1, "mean_absolute_difference_in_changes_between_members_as_percent_of_their_mean_size": 13.7}, "rev-vdW-DF2 against r²SCAN+rVV10": {"on_each_member's_sign": {"agree": 5, "disagree": 0}, "on_each_pair's_order": {"agree": 7, "disagree": 0, "too_close_to_tell": 3}, "mean_difference": -0.422, "mean_absolute_difference_as_percent_of_the_mean_size": 32.5, "mean_absolute_difference_in_changes_between_members_as_percent_of_their_mean_size": 57.5}}}, {"quantity": "heaped less flat, for the whole cluster (positive if flat is lower), in eV", "methods_and_checks": ["Slab DFT in our DFT code, on the lowest flat and heaped clusters that a search with learned potentials and DFT found. Each semilocal method relaxed those, and any hybrid's or VASP's values are single points. A positive binding is a gain. One that breaks or much stretches a bond of the slab counts as reacted, and is used only where no other was found, or where most clusters react. A cluster is heaped if an atom sits on top of others, or stands over 1.2 Å above one and clearly further from the slab, so an upright one counts. Any other is called flat, and can be tilted, puckered or even three-dimensional. Either may be a saddle. This method missed our own marks against measurements. In r²SCAN+rVV10, dimers' binding on metals had a median error of 47% (0.09 eV; always guessing the measured median gives 34%), too strong in 6 of 14, with the right sign in 10 of 11 changes over 0.1 eV. Lone atoms' binding, nearly all on metals, had a median error of 26% (0.53 eV; always guessing the measured median gives 15%), too strong in 21 of 26, with the right sign in 48 of 62 changes over 0.1 eV. Whether the flat cluster of six is the lower gave the observed wetting in 50 of 59 pairs, and wrongly said 'wets' in 9 and 'does not wet' in 0, while guessing that metals alone are wetted gets 50. No nitride, silica or passivated face was among these. The search can miss a form's lowest cluster, and the slab, its mesh or a sheet's cell can be too small. A search of twice the effort from another seed, on 25 random pairs whose surface mostly stays intact, ended over 0.1 eV lower for 8 of 129 structures and as much higher for 1 (by at most 1.2 eV, or 11% of that one's binding against free atoms). It found 6 forms that the first hadn't, and missed 3. With a denser mesh (and a metal one layer thicker) or a wider sheet, the binding per atom of 12 clusters of four against free atoms moved by at most 0.09 eV (2%). Heaped less flat moved by at most 0.11 eV (10% of its mean size), but for one case whose new search missed the lowest heap, by 2.0 eV."], "members": [{"member": "4 atoms", "r²SCAN+rVV10": -0.56, "PBEsol": -0.68, "rev-vdW-DF2": -0.31}, {"member": "5 atoms", "note": "Its own record lists doubts.", "r²SCAN+rVV10": -0.41, "PBEsol": -0.55, "rev-vdW-DF2": -0.29}, {"member": "6 atoms", "note": "Its own record lists doubts.", "r²SCAN+rVV10": -0.22, "PBEsol": -0.34, "rev-vdW-DF2": -0.17}], "agreement": {"margin": 0.05, "all methods": {"on_each_member's_sign": {"agree": 3, "disagree": 0}, "on_each_pair's_order": {"agree": 2, "disagree": 0, "too_close_to_tell": 1}}, "PBEsol against r²SCAN+rVV10": {"on_each_member's_sign": {"agree": 3, "disagree": 0}, "on_each_pair's_order": {"agree": 3, "disagree": 0}, "mean_difference": -0.127, "mean_absolute_difference_as_percent_of_the_mean_size": 31.9, "mean_absolute_difference_in_changes_between_members_as_percent_of_their_mean_size": 5.9}, "rev-vdW-DF2 against r²SCAN+rVV10": {"on_each_member's_sign": {"agree": 3, "disagree": 0}, "on_each_pair's_order": {"agree": 2, "disagree": 0, "too_close_to_tell": 1}, "mean_difference": 0.14, "mean_absolute_difference_as_percent_of_the_mean_size": 35.3, "mean_absolute_difference_in_changes_between_members_as_percent_of_their_mean_size": 58.8}}}]}